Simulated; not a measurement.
{"series": "Adsorption of water and the alcohols, ROH, on amorphous SiO₂ with 4.1 Si–CH₃ per nm², beyond DFT", "what_changes": "the group R", "about": "These values are gathered from the members' own records, and the series may have further members that aren't given here. A pair of members is compared in the methods that have both. The methods disagree on it if two put it in opposite orders, each by more than any stated margin, and it's otherwise too close to tell if one is within that margin. Signs are counted likewise. A percentage is null where the mean size is within the margin. Agreement between methods doesn't show that they're right.", "quantities": [{"quantity": "adsorption energy, in eV", "methods_and_checks": ["Plane-wave PAW DFT, with one adsorbate in a periodic slab's cell. A learned potential proposed the poses, r²SCAN+rVV10 relaxed the best, and the other functionals took its lowest structure, which they relaxed again on metals and left as it was elsewhere, so another form may be lower in them. Each value is for the lowest structure found in which the adsorbate stays whole, counted from the clean slab and the free adsorbate, and is negative for binding. A member that reacted in every start, or in effect in its lowest structure, is missing. Reactions weren't searched for and no barrier was calculated, so a member with no remark on a lower product may be only metastable too. Members can also differ in their cell, as each one's coverage shows, and unlike surfaces in their slab's thickness and in how fully they're ended. The methods beyond DFT are single points on r²SCAN+rVV10's structures. The RPA takes the whole slab and PBEsol's orbitals, and rSE adds renormalised single excitations. A CCSD(T)-corrected value is RPA+rSE's on the slab, or failing that r²SCAN+rVV10's, plus CCSD(T)'s difference from it on a capped cluster."], "members": [{"member": "H2O", "note": "0.7 per nm²; hydrogen-bonded, reaching below the outermost atoms; in r²SCAN+rVV10 its class is unchecked against measurements; in CCSD(T) its class is unchecked against measurements", "CCSD(T)-corrected": -0.36, "RPA+rSE": -0.39, "RPA": -0.3, "r²SCAN+rVV10": -0.43, "rev-vdW-DF2": -0.39, "RPBE-D3": -0.37, "HSE06-D3": -0.41, "ωB97M-V": -0.41}, {"member": "EtOH", "note": "0.7 per nm²; no bond to the surface, reaching below the outermost atoms; in r²SCAN+rVV10 its class is unchecked against measurements; in CCSD(T) its class is unchecked against measurements", "CCSD(T)-corrected": -0.44, "RPA+rSE": -0.47, "RPA": -0.34, "r²SCAN+rVV10": -0.5, "rev-vdW-DF2": -0.46, "RPBE-D3": -0.47, "HSE06-D3": -0.53, "ωB97M-V": -0.54}], "agreement": {"margin": 0.05, "all methods": {"on_each_member's_sign": {"agree": 2, "disagree": 0}, "on_each_pair's_order": {"agree": 0, "disagree": 0, "too_close_to_tell": 1}}, "RPA+rSE against CCSD(T)-corrected": {"on_each_member's_sign": {"agree": 2, "disagree": 0}, "on_each_pair's_order": {"agree": 1, "disagree": 0}, "mean_difference": -0.03, "mean_absolute_difference_as_percent_of_the_mean_size": 7.5, "mean_absolute_difference_in_changes_between_members_as_percent_of_their_mean_size": 0.0}, "RPA against CCSD(T)-corrected": {"on_each_member's_sign": {"agree": 2, "disagree": 0}, "on_each_pair's_order": {"agree": 0, "disagree": 0, "too_close_to_tell": 1}, "mean_difference": 0.08, "mean_absolute_difference_as_percent_of_the_mean_size": 20.0, "mean_absolute_difference_in_changes_between_members_as_percent_of_their_mean_size": 50.0}, "r²SCAN+rVV10 against CCSD(T)-corrected": {"on_each_member's_sign": {"agree": 2, "disagree": 0}, "on_each_pair's_order": {"agree": 1, "disagree": 0}, "mean_difference": -0.065, "mean_absolute_difference_as_percent_of_the_mean_size": 16.2, "mean_absolute_difference_in_changes_between_members_as_percent_of_their_mean_size": 12.5}, "rev-vdW-DF2 against CCSD(T)-corrected": {"on_each_member's_sign": {"agree": 2, "disagree": 0}, "on_each_pair's_order": {"agree": 1, "disagree": 0}, "mean_difference": -0.025, "mean_absolute_difference_as_percent_of_the_mean_size": 6.3, "mean_absolute_difference_in_changes_between_members_as_percent_of_their_mean_size": 12.5}, "RPBE-D3 against CCSD(T)-corrected": {"on_each_member's_sign": {"agree": 2, "disagree": 0}, "on_each_pair's_order": {"agree": 1, "disagree": 0}, "mean_difference": -0.02, "mean_absolute_difference_as_percent_of_the_mean_size": 5.0, "mean_absolute_difference_in_changes_between_members_as_percent_of_their_mean_size": 25.0}, "HSE06-D3 against CCSD(T)-corrected": {"on_each_member's_sign": {"agree": 2, "disagree": 0}, "on_each_pair's_order": {"agree": 1, "disagree": 0}, "mean_difference": -0.07, "mean_absolute_difference_as_percent_of_the_mean_size": 17.5, "mean_absolute_difference_in_changes_between_members_as_percent_of_their_mean_size": 50.0}, "ωB97M-V against CCSD(T)-corrected": {"on_each_member's_sign": {"agree": 2, "disagree": 0}, "on_each_pair's_order": {"agree": 1, "disagree": 0}, "mean_difference": -0.075, "mean_absolute_difference_as_percent_of_the_mean_size": 18.8, "mean_absolute_difference_in_changes_between_members_as_percent_of_their_mean_size": 62.5}}}]}